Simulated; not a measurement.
{"material": "C2/m Al₂O₃(100) on I4/mmm Rb₂HgO₂(001)", "family": "junctions of semiconductors and insulators", "design": {"substrate": "Rb2HgO2", "film": "Al2O3 C2/m", "fit": 1}, "method": "One abrupt interface between two stoichiometric slabs in vacuum, at 0 K, with the film strained to the substrate. Indices are on the axes of each space group's standard setting. Each crystal was relaxed beforehand in r²SCAN+rVV10 in VASP. The learned potential PET-MAD ranked its faces and endings, and with D3 chose the arrangement, and but for magnetic metals and some other magnets set the film's thinning and inner displacements and each slab's far face, which DFT holds as they are. r²SCAN+rVV10 in our DFT code (PAW, 480 eV, dipole correction) relaxed up to 6 Å on each side of the interface, and the same atoms of each slab alone, for up to three pairs of endings. The values are those of the pair with the highest work of separation less the cost of its two cuts, which is the potential's less what the bare slabs gain in DFT. Band edges are those of the unstrained bulk crystals in HSE06, plus any spin–orbit shift from r²SCAN in VASP, lined up by the atoms' potentials in each slab's middle, and followed to the interface along any field there.", "check_against_measurements": {"summary": "The valence offsets were compared with published measurements on 103 pairs, whatever face was measured, and the conduction offsets on 40, many of them derived from measured gaps. They were 0.91 and 0.93 eV off (root mean square). Half of the valence offsets were within 0.38 eV, but 19 missed by over 1 eV, and the worst by 3.9 eV. Sorted afterwards, those with a face that is said to be made neutral by a partly filled plane, or with a warning of a field, did no better than predicting no change, and those with a gap of over 6 eV were about 1.2 eV off. The work and the dipole are unchecked. About a fifth of the library was added after this comparison: most of its magnets, ordered alloys and semimetals, every crystal of over 24 atoms, and those with Pr, Nd or a noble gas.", "properties": {"valence offset": {"bar": "missed, with a mean error in a change of 0.92 eV, against a bar of 0.35 and 1.76 for predicting no change", "least_change_taken_as_resolved": "0.95 eV"}, "conduction offset": {"bar": "missed, with a mean error in a change of 0.70 eV, against a bar of 0.35 and 1.42 for predicting no change", "least_change_taken_as_resolved": "0.95 eV"}}}, "known_limit": "Our DFT code often warns that a k-mesh, which is shifted off Γ, lacks the crystal's symmetry. For 107 bulk crystals with that warning, the HSE06 gaps were within 0.1 eV of VASP's. Its effect on the slabs is untested.", "warnings": ["Nothing tests how far the two crystals would react in time, or whether this interface could be grown. Other faces, endings or oxygen contents can give very different values."], "substrate": {"formula": "Rb2HgO2", "space_group": "I4/mmm", "lattice_lengths_A": [4.087, 4.087, 14.263], "face": "(001)", "cells_in_the_ending": 1, "outer_planes_before_relaxing": "Rb, O at 0.4 Å, Hg at 2.4 Å", "on_the_relaxed_bare_face": "each element's outermost atom lies at a depth of 0.0 Å for Rb, 0.4 Å for O and 2.4 Å for Hg", "hse06_gap_eV": 3.39, "r2scan_rvv10_gap_without_spin_orbit_coupling_eV": 2.46, "spin_orbit_coupling_included": true, "bare_ionisation_energy_eV": 3.67, "bare_electron_affinity_eV": 0.28}, "film": {"formula": "Al2O3", "space_group": "C2/m", "lattice_lengths_A": [11.754, 2.903, 5.61], "face": "(100)", "cells_in_the_ending": 1, "outer_planes_before_relaxing": "AlO₂, Al at 0.9 Å, O₂ at 2.0 Å", "on_the_relaxed_bare_face": "each element's outermost atom lies at a depth of 0.0 Å for O and 0.3 Å for Al", "note": "The lattice lengths are the unstrained crystal's, and the bare levels the strained film's.", "hse06_gap_eV": 6.64, "r2scan_rvv10_gap_without_spin_orbit_coupling_eV": 5.57, "spin_orbit_coupling_included": false, "bare_ionisation_energy_eV": 7.94, "bare_electron_affinity_eV": 1.3}, "fit": "2 cells of Al₂O₃(100) on 2 of Rb₂HgO₂(001), with [010] along [1-10], in 33.4 Å² and 110 atoms; the film is strained by +3.0% and −0.4% in the plane and −1.4% along its normal", "values": {"valence_offset_eV": -3.23, "conduction_offset_eV": 0.01, "work_of_separation_J_per_m2": 0.28, "shortest_distance_across_A": 3.21, "interface_dipole_eV": 1.04, "alignment": "between types I and II, as the two conduction edges are nearly level"}, "standard_errors": {}, "definitions": {"valence_offset_eV": "The film's valence edge less the substrate's.", "conduction_offset_eV": "The film's conduction edge less the substrate's.", "work_of_separation_J_per_m2": "The energy to part the interface into two relaxed slabs, with the film still strained.", "shortest_distance_across_A": "The shortest distance between an atom of the substrate and one of the film.", "interface_dipole_eV": "How far joining raises the film's levels against the substrate's, from where a common vacuum level puts them."}, "search": ["the learned potential PET-MAD, with D3's dispersion, relaxed 32 placings, and has a work of separation of 0.36 J/m² for this one", "Rb₂HgO₂ ends, before relaxing and in one cell of its face, in Rb, O at 0.4 Å, Hg at 2.4 Å", "Al₂O₃ ends, before relaxing and in one cell of its face, in AlO₂, Al at 0.9 Å, O₂ at 2.0 Å"], "other_endings": [], "bonding": "shortest distance across 3.21 Å (Al–Rb, the film's atom first); contacts within 1.17 times their covalent radii and 0.7 Å of both atoms' shortest: Al–Rb 9.0 per nm² at 3.21–3.83 Å", "structure": {"cell_A": [[4.087, 4.087, 0.0], [-4.087, 4.087, 0.0], [0.0, 0.0, 56.0]], "symbols": "Rb O Hg O Rb Rb O Hg O Rb Rb O Hg O Rb Rb O Hg O Rb Rb O Hg O Rb Rb O Hg O Rb O O Al Al O O Al Al O O O O Al Al O O Al Al O O O O Al Al O O Al Al O O O O Al Al O O Al Al O O O O Al Al O O Al Al O O O O Al Al O O Al Al O O O O Al Al O O Al Al O O O O Al Al O O Al Al O O", "substrate_atoms": 30, "positions_from_the_learned_potential_A": [[2.05, 2.05, 6.66], [0.01, 0.01, 7.16], [0.0, 0.01, 9.13], [4.09, 4.09, 11.1], [2.04, 2.04, 11.5], [0.0, 0.0, 13.86], [-2.04, 6.13, 14.26], [2.04, 2.04, 16.24], [2.04, 2.04, 18.23], [0.0, 0.0, 18.63], [2.04, 2.04, 20.99], [0.0, 0.0, 21.41], [-0.0, 8.17, 23.39], [-0.0, 8.16, 25.35], [2.02, 2.04, 25.71], [-2.04, 2.05, 6.66], [0.01, 4.1, 7.16], [0.0, 4.09, 9.13], [-0.0, 4.09, 11.1], [2.04, 6.13, 11.5], [0.0, 4.09, 13.86], [-2.04, 2.04, 14.26], [2.04, 6.13, 16.24], [2.04, 6.13, 18.23], [0.0, 4.09, 18.63], [2.04, 6.13, 20.99], [0.01, 4.09, 21.33], [-0.01, 4.09, 23.3], [-0.03, 4.08, 25.25], [2.03, 6.12, 25.9], [-0.05, 0.32, 49.34], [-1.81, 2.08, 49.32], [0.1, 2.22, 49.08], [-2.98, 3.25, 48.56], [-1.96, 4.28, 47.55], [0.11, 2.2, 47.27], [-0.94, 1.2, 46.3], [-1.9, 4.21, 45.67], [-2.07, 2.34, 45.57], [-3.89, 4.16, 45.48], [-2.01, 4.32, 43.74], [2.29, 4.11, 43.62], [0.08, 0.19, 43.57], [-0.88, 3.21, 42.86], [-1.95, 2.23, 41.88], [-3.93, 4.19, 41.72], [1.14, 1.17, 40.74], [-1.87, 2.14, 40.03], [0.01, 2.3, 39.98], [0.22, 6.18, 39.86], [-1.99, 2.26, 38.12], [-3.82, 4.1, 38.0], [-1.95, 4.26, 37.95], [-0.87, 1.15, 37.24], [0.11, 2.21, 36.26], [-1.87, 4.17, 36.1], [-2.93, 3.19, 35.12], [0.19, 2.12, 34.41], [0.03, 0.24, 34.35], [-1.8, 2.08, 34.24], [0.07, 2.24, 32.49], [0.31, 6.1, 32.39], [-1.91, 2.19, 32.32], [-2.89, 5.19, 31.69], [-3.93, 4.2, 30.69], [-1.84, 2.12, 30.42], [1.2, 5.2, 29.44], [-3.91, 4.18, 28.87], [0.04, 6.36, 28.64], [2.35, 4.04, 28.62], [2.0, 2.36, 49.34], [0.24, 4.12, 49.32], [2.14, 4.26, 49.08], [-0.93, 5.29, 48.56], [0.08, 6.32, 47.55], [2.16, 4.24, 47.27], [1.11, 3.25, 46.3], [0.15, 6.25, 45.67], [-0.03, 4.38, 45.57], [-1.84, 6.2, 45.48], [0.04, 6.37, 43.74], [0.25, 2.07, 43.62], [2.12, 2.23, 43.57], [1.16, 5.25, 42.86], [0.1, 4.27, 41.88], [-1.88, 6.23, 41.72], [3.19, 3.21, 40.74], [0.18, 4.18, 40.03], [2.06, 4.35, 39.98], [-1.82, 4.14, 39.86], [0.05, 4.31, 38.12], [-1.78, 6.14, 38.0], [0.1, 6.3, 37.95], [1.18, 3.19, 37.24], [2.16, 4.25, 36.26], [0.18, 6.22, 36.1], [-0.88, 5.24, 35.12], [2.24, 4.16, 34.41], [2.07, 2.29, 34.35], [0.24, 4.12, 34.24], [2.12, 4.29, 32.49], [-1.74, 4.05, 32.4], [0.13, 4.23, 32.33], [-0.83, 7.25, 31.69], [-1.89, 6.25, 30.72], [0.19, 4.16, 30.43], [-0.84, 3.16, 29.42], [-1.86, 6.23, 28.94], [-2.0, 4.32, 28.64], [0.32, 2.0, 28.62]], "relaxed_positions_A": [[2.05, 2.05, 6.66], [0.01, 0.01, 7.16], [0.0, 0.01, 9.13], [4.09, 4.09, 11.1], [2.04, 2.04, 11.5], [0.0, 0.0, 13.86], [-2.04, 6.13, 14.26], [2.04, 2.04, 16.24], [2.04, 2.04, 18.23], [0.0, 0.0, 18.63], [2.04, 2.04, 20.99], [0.0, -0.0, 21.53], [0.03, 8.18, 23.5], [0.04, 8.19, 25.49], [2.06, 2.06, 25.62], [-2.04, 2.05, 6.66], [0.01, 4.1, 7.16], [0.0, 4.09, 9.13], [0.0, 4.09, 11.1], [2.04, 6.13, 11.5], [0.0, 4.09, 13.86], [-2.04, 2.04, 14.26], [2.04, 6.13, 16.24], [2.04, 6.13, 18.23], [0.0, 4.09, 18.63], [2.04, 6.13, 20.99], [-0.0, 4.09, 21.34], [0.01, 4.1, 23.31], [0.02, 4.11, 25.27], [2.07, 6.14, 25.85], [-0.06, 0.31, 49.24], [-1.82, 2.07, 49.22], [0.08, 2.21, 48.98], [-2.99, 3.24, 48.46], [-1.98, 4.27, 47.45], [0.1, 2.19, 47.17], [-0.95, 1.19, 46.2], [-1.91, 4.2, 45.58], [-2.09, 2.33, 45.47], [-3.9, 4.14, 45.38], [-2.02, 4.31, 43.64], [2.28, 4.1, 43.53], [0.07, 0.18, 43.47], [-0.9, 3.2, 42.76], [-1.96, 2.22, 41.78], [-3.94, 4.18, 41.62], [1.13, 1.16, 40.64], [-1.88, 2.13, 39.93], [-0.0, 2.29, 39.88], [0.21, 6.17, 39.76], [-2.01, 2.25, 38.02], [-3.84, 4.09, 37.9], [-1.96, 4.25, 37.85], [-0.88, 1.14, 37.14], [0.1, 2.2, 36.16], [-1.88, 4.16, 36.0], [-2.94, 3.18, 35.02], [0.18, 2.11, 34.31], [0.01, 0.23, 34.26], [-1.82, 2.07, 34.14], [0.06, 2.23, 32.4], [0.29, 6.1, 32.31], [-1.93, 2.18, 32.21], [-2.9, 5.18, 31.57], [-3.94, 4.19, 30.58], [-1.86, 2.12, 30.34], [1.19, 5.19, 29.33], [-3.93, 4.18, 28.73], [0.02, 6.35, 28.56], [2.34, 4.03, 28.54], [1.98, 2.35, 49.24], [0.22, 4.11, 49.22], [2.13, 4.25, 48.98], [-0.95, 5.28, 48.46], [0.06, 6.31, 47.45], [2.14, 4.23, 47.17], [1.09, 3.24, 46.2], [0.13, 6.24, 45.58], [-0.04, 4.37, 45.47], [-1.86, 6.19, 45.38], [0.02, 6.36, 43.64], [0.23, 2.06, 43.53], [2.11, 2.22, 43.47], [1.14, 5.24, 42.76], [0.08, 4.26, 41.78], [-1.9, 6.22, 41.62], [3.17, 3.2, 40.64], [0.16, 4.17, 39.93], [2.04, 4.34, 39.88], [-1.83, 4.13, 39.76], [0.04, 4.3, 38.02], [-1.79, 6.13, 37.9], [0.08, 6.29, 37.85], [1.16, 3.18, 37.14], [2.14, 4.24, 36.16], [0.16, 6.21, 36.0], [-0.9, 5.23, 35.02], [2.22, 4.15, 34.31], [2.06, 2.28, 34.26], [0.23, 4.11, 34.14], [2.1, 4.28, 32.4], [-1.76, 4.05, 32.31], [0.11, 4.23, 32.21], [-0.84, 7.24, 31.57], [-1.9, 6.24, 30.62], [0.18, 4.16, 30.35], [-0.85, 3.15, 29.32], [-1.88, 6.22, 28.83], [-2.01, 4.31, 28.56], [0.31, 2.0, 28.54]], "largest_force_eV_per_A": 0.077}, "run_times": ["structure search with the learned potential PET-MAD and D3 (110 atoms): 253 s on 16 vCPUs (AMD EPYC).", "r²SCAN+rVV10 potentials and edges of a bulk crystal in our DFT code, 2 runs (5 to 10 atoms): 5 s each on 16 vCPUs (AMD EPYC, Intel Xeon).", "HSE06 band edges of a bulk crystal in our DFT code, 2 runs (5 to 10 atoms): 8 to 27 s each on 16 vCPUs (AMD EPYC, Intel Xeon).", "r²SCAN+rVV10 relaxation of a slab in our DFT code, 3 runs (30 to 110 atoms): 46 to 344 s each on 16 vCPUs (AMD EPYC, Intel Xeon).", "r²SCAN+rVV10 single point of a slab in our DFT code, 3 runs (30 to 110 atoms): 17 to 72 s each on 16 vCPUs (AMD EPYC)."]}